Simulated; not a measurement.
{"material": "P-3m1 SrZn₂As₂(0001) on R-3m RbErS₂(0001)", "family": "junctions of semiconductors and insulators", "design": {"substrate": "RbErS2", "film": "SrZn2As2", "fit": 1}, "method": "One abrupt interface between two stoichiometric slabs in vacuum, at 0 K, with the film strained to the substrate. Indices are on the axes of each space group's standard setting. Each crystal was relaxed beforehand in r²SCAN+rVV10 in VASP. The learned potential PET-MAD ranked its faces and endings, and with D3 chose the arrangement, and but for magnetic metals and some other magnets set the film's thinning and inner displacements and each slab's far face, which DFT holds as they are. r²SCAN+rVV10 in our DFT code (PAW, 480 eV, dipole correction) relaxed up to 6 Å on each side of the interface, and the same atoms of each slab alone, for up to three pairs of endings. The values are those of the pair with the highest work of separation less the cost of its two cuts, which is the potential's less what the bare slabs gain in DFT. Band edges are those of the unstrained bulk crystals in HSE06, plus any spin–orbit shift from r²SCAN in VASP, lined up by the atoms' potentials in each slab's middle, and followed to the interface along any field there.", "check_against_measurements": {"summary": "The valence offsets were compared with published measurements on 103 pairs, whatever face was measured, and the conduction offsets on 40, many of them derived from measured gaps. They were 0.91 and 0.93 eV off (root mean square). Half of the valence offsets were within 0.38 eV, but 19 missed by over 1 eV, and the worst by 3.9 eV. Sorted afterwards, those with a face that is said to be made neutral by a partly filled plane, or with a warning of a field, did no better than predicting no change, and those with a gap of over 6 eV were about 1.2 eV off. The work and the dipole are unchecked. About a fifth of the library was added after this comparison: most of its magnets, ordered alloys and semimetals, every crystal of over 24 atoms, and those with Pr, Nd or a noble gas.", "properties": {"valence offset": {"bar": "missed, with a mean error in a change of 0.92 eV, against a bar of 0.35 and 1.76 for predicting no change", "least_change_taken_as_resolved": "0.95 eV"}, "conduction offset": {"bar": "missed, with a mean error in a change of 0.70 eV, against a bar of 0.35 and 1.42 for predicting no change", "least_change_taken_as_resolved": "0.95 eV"}}}, "known_limit": "Where our DFT code holds a lanthanide's 4f shell in the core, it uses pslibrary's PAW files with an added f projector. That projector was set by agreement with VASP, so a repeat in VASP isn't wholly independent.", "warnings": ["The 4f electrons of Er are held in the core, as for a trivalent atom, by pslibrary's PAW files with an added f projector that was set by agreement with VASP.", "Nothing tests how far the two crystals would react in time, or whether this interface could be grown. Other faces, endings or oxygen contents can give very different values."], "caution": "Some of these results are doubtful; see the notes after them.", "substrate": {"formula": "RbErS2", "space_group": "R-3m", "lattice_lengths_A": [3.999, 3.999, 22.825], "face": "(0001)", "cells_in_the_ending": 2, "outer_planes_before_relaxing": "Rb, S₂ at 2.3 Å", "on_the_relaxed_bare_face": "each element's outermost atom lies at a depth of 0.0 Å for Rb, 2.0 Å for S and 3.5 Å for Er", "hse06_gap_eV": 3.16, "r2scan_rvv10_gap_without_spin_orbit_coupling_eV": 2.63, "spin_orbit_coupling_included": true, "bare_ionisation_energy_eV": 2.03, "bare_electron_affinity_eV": -1.13}, "film": {"formula": "SrZn2As2", "space_group": "P-3m1", "lattice_lengths_A": [4.202, 4.202, 7.247], "face": "(0001)", "cells_in_the_ending": 1, "outer_planes_before_relaxing": "Zn, As at 0.7 Å, Sr at 2.7 Å", "on_the_relaxed_bare_face": "each element's outermost atom lies at a depth of 0.0 Å for Zn, 0.4 Å for As and 2.6 Å for Sr", "note": "The lattice lengths are the unstrained crystal's, and the bare levels the strained film's.", "hse06_gap_eV": 1.09, "r2scan_rvv10_gap_without_spin_orbit_coupling_eV": 0.73, "spin_orbit_coupling_included": true, "bare_ionisation_energy_eV": 4.53, "bare_electron_affinity_eV": 3.44}, "fit": "2 cells of SrZn₂As₂(0001) on 2 of RbErS₂(0001), with [11-20] along [11-20], in 27.7 Å² and 64 atoms; the film is strained by −4.8% and −4.8% in the plane and +3.0% along its normal", "values": {"valence_offset_eV": -0.78, "conduction_offset_eV": -2.86, "work_of_separation_J_per_m2": 0.26, "shortest_distance_across_A": 3.63, "interface_dipole_eV": 1.72, "alignment": "staggered (type II), with the lower conduction edge in SrZn₂As₂ and the higher valence edge in RbErS₂"}, "standard_errors": {"valence_offset_eV": 0.2, "conduction_offset_eV": 0.2, "interface_dipole_eV": 0.2}, "definitions": {"valence_offset_eV": "The film's valence edge less the substrate's.", "conduction_offset_eV": "The film's conduction edge less the substrate's.", "work_of_separation_J_per_m2": "The energy to part the interface into two relaxed slabs, with the film still strained.", "shortest_distance_across_A": "The shortest distance between an atom of the substrate and one of the film.", "interface_dipole_eV": "How far joining raises the film's levels against the substrate's, from where a common vacuum level puts them.", "standard_errors": "Rough allowances for tied endings, a field in a slab, charge in r²SCAN's bands or a semimetal's gap on the k-mesh. They aren't statistical, and leave out the method's own error."}, "search": ["the learned potential PET-MAD, with D3's dispersion, relaxed 32 placings, and has a work of separation of 0.41 J/m² for this one", "RbErS₂(0001) is made neutral by a partly filled outer plane, and ends, before relaxing and in 2 cells of its face, in Rb, S₂ at 2.3 Å", "SrZn₂As₂ ends, before relaxing and in one cell of its face, in Zn, As at 0.7 Å, Sr at 2.7 Å", "the potential has no spin, and was given Y in place of Er"], "other_endings": [], "bonding": "shortest distance across 3.63 Å (Zn–Rb, the film's atom first); contacts within 1.17 times their covalent radii and 0.7 Å of both atoms' shortest: Zn–Rb 10.8 per nm² at 3.63–3.73 Å, As–Rb 3.6 per nm² at 3.90 Å", "structure": {"cell_A": [[-2.0, 3.463, 0.0], [-5.999, -3.463, 0.0], [0.0, 0.0, 67.2]], "symbols": "Rb S S Er Er S S Rb Rb S S Er Er S S Rb Rb S S Er Er S S Rb Zn As Sr As Zn Zn As Sr As Zn Zn As Sr As Zn Zn As Sr As Zn Zn As Sr As Zn Zn As Sr As Zn Zn As Sr As Zn Zn As Sr As Zn", "substrate_atoms": 24, "positions_from_the_learned_potential_A": [[-4.02, -0.01, 7.26], [-6.0, -1.15, 9.34], [-2.01, -1.16, 9.32], [-1.99, 1.16, 10.8], [-4.02, -2.32, 10.83], [-3.99, 0.01, 12.32], [-0.01, -0.01, 12.32], [-4.0, 2.31, 14.64], [-6.0, -1.15, 14.64], [-6.0, 1.15, 16.98], [-2.0, 1.15, 16.98], [-2.0, 3.46, 18.44], [-4.0, -0.0, 18.44], [-4.0, 2.31, 19.9], [-6.0, -1.15, 19.9], [-2.0, 1.15, 22.24], [-6.0, 1.15, 22.24], [-4.01, -0.01, 24.51], [-7.99, 0.0, 24.51], [-6.02, -1.17, 26.06], [-3.98, 2.31, 26.03], [-2.0, 1.15, 27.5], [-6.0, 1.15, 27.5], [-4.0, -0.01, 29.61], [-3.79, 2.41, 59.94], [-1.8, 1.25, 59.51], [-3.79, 0.1, 57.36], [-3.79, 2.4, 55.33], [-1.79, 1.25, 54.54], [-3.8, 2.41, 52.71], [-1.8, 1.25, 51.92], [-3.79, 0.09, 49.89], [-3.79, 2.4, 47.87], [-1.79, 1.25, 47.07], [-3.8, 2.41, 45.24], [-1.8, 1.25, 44.45], [-3.79, 0.09, 42.42], [-3.79, 2.4, 40.4], [-1.79, 1.25, 39.6], [-3.8, 2.41, 37.77], [-1.8, 1.25, 36.98], [-3.79, 0.1, 34.99], [-3.79, 2.41, 32.72], [-1.78, 1.26, 32.29], [-5.79, -1.06, 59.94], [-5.79, 1.25, 59.51], [-7.79, 0.1, 57.36], [-5.79, -1.06, 55.33], [-5.79, 1.25, 54.54], [-5.8, -1.06, 52.71], [-5.8, 1.25, 51.92], [-7.79, 0.09, 49.89], [-5.79, -1.06, 47.87], [-5.79, 1.25, 47.07], [-5.8, -1.06, 45.24], [-5.8, 1.25, 44.45], [-7.79, 0.09, 42.42], [-5.79, -1.06, 40.4], [-5.79, 1.25, 39.6], [-5.8, -1.06, 37.77], [-5.8, 1.25, 36.97], [-7.81, 0.09, 35.0], [-5.8, -1.06, 32.82], [-5.8, 1.25, 32.48]], "relaxed_positions_A": [[-4.02, -0.01, 7.26], [-6.0, -1.15, 9.34], [-2.01, -1.16, 9.32], [-1.99, 1.16, 10.8], [-4.02, -2.32, 10.83], [-3.99, 0.01, 12.32], [-0.01, -0.01, 12.32], [-4.0, 2.31, 14.64], [-6.0, -1.15, 14.64], [-6.0, 1.15, 16.98], [-2.0, 1.15, 16.98], [-2.0, 3.46, 18.44], [-4.0, 0.0, 18.44], [-4.0, 2.31, 19.9], [-6.0, -1.15, 19.9], [-2.0, 1.15, 22.24], [-6.0, 1.15, 22.24], [-4.0, -0.0, 24.59], [-7.99, 0.0, 24.58], [-6.02, -1.17, 26.06], [-3.98, 2.32, 26.05], [-1.99, 1.16, 27.51], [-6.0, 1.15, 27.5], [-4.0, -0.01, 29.55], [-3.8, 2.41, 59.9], [-1.8, 1.25, 59.47], [-3.8, 0.1, 57.32], [-3.8, 2.41, 55.29], [-1.79, 1.25, 54.5], [-3.8, 2.41, 52.67], [-1.8, 1.25, 51.88], [-3.8, 0.1, 49.85], [-3.8, 2.41, 47.83], [-1.79, 1.25, 47.03], [-3.8, 2.41, 45.2], [-1.8, 1.25, 44.41], [-3.8, 0.1, 42.38], [-3.8, 2.41, 40.36], [-1.79, 1.25, 39.56], [-3.8, 2.41, 37.73], [-1.8, 1.25, 36.96], [-3.79, 0.1, 34.94], [-3.79, 2.41, 32.73], [-1.79, 1.26, 32.27], [-5.8, -1.06, 59.9], [-5.8, 1.25, 59.47], [-7.8, 0.1, 57.32], [-5.8, -1.06, 55.29], [-5.79, 1.25, 54.5], [-5.8, -1.06, 52.67], [-5.8, 1.25, 51.88], [-7.8, 0.1, 49.85], [-5.8, -1.06, 47.83], [-5.79, 1.25, 47.03], [-5.8, -1.06, 45.2], [-5.8, 1.25, 44.41], [-7.8, 0.1, 42.38], [-5.8, -1.06, 40.36], [-5.79, 1.25, 39.56], [-5.8, -1.06, 37.73], [-5.8, 1.25, 36.95], [-7.81, 0.09, 34.94], [-5.81, -1.06, 32.83], [-5.81, 1.24, 32.44]], "largest_force_eV_per_A": 0.012}, "notes_on_the_results": {"warnings": ["Alone, the slab of RbErS₂ has states deep in its gap, as a face that isn't fully reconstructed does. Its bare levels, the dipole and the work may therefore be far from a real surface's, and so may the line-up where the crystals hardly bond.", "In r²SCAN's narrower gaps the two crystals' bands overlap, so charge that passes between them may make the offsets too small."]}, "run_times": ["structure search with the learned potential PET-MAD and D3 (64 atoms): 125 s on 16 vCPUs (AMD EPYC).", "r²SCAN+rVV10 potentials and edges of a bulk crystal in our DFT code, 2 runs (4 to 5 atoms): 5 to 11 s each on 16 vCPUs (AMD EPYC, Intel Xeon).", "HSE06 band edges of a bulk crystal in our DFT code (4 atoms): 19 s on 16 vCPUs (AMD EPYC).", "HSE06 band edges of a bulk crystal in our DFT code (5 atoms): 7 s on 16 vCPUs (AMD EPYC).", "r²SCAN+rVV10 relaxation of a slab in our DFT code, 3 runs (24 to 64 atoms): 27 to 226 s each on 16 vCPUs (Intel Xeon).", "r²SCAN+rVV10 single point of a slab in our DFT code, 3 runs (24 to 64 atoms): 27 to 243 s each on 16 vCPUs (Intel Xeon)."]}